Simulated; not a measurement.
{"formula": "Fr6PoO6", "space_group": "R-3", "property": "relaxed structure and formation energy", "method": {"name": "r²SCAN+rVV10", "program": "our DFT code", "known_error": "On compounds with a large volume per atom in our tests, it missed measured formation enthalpies by 0.06 eV per atom and volumes by 1.7% on average."}, "notes": ["A learned potential took the relaxation's first steps, and DFT finished it. No distortion of lower symmetry was looked for, except any that an order of spins or orbitals brings, so the crystal may be unstable against one.", "The values with spin–orbit coupling rest on a further run, with no atom moved. All the others leave it out. In our tests on six compounds, our DFT code and VASP differed by 0.01 eV per atom on average in the coupling's effect on the formation energy.", "The hull is built from a list of measured and predicted phases of these elements, in the same method. Most of those were relaxed by a learned potential and then loosely by DFT, which in a few left the potential's cell as it was.", "The density takes Po's mass number as 209.", "Our list of phases has no other structure of this formula, so none was compared.", "Nearly all the compounds of Fr and Po from which the hull is built are copies of like elements' compounds, so a missing competing phase is likelier than usual.", "Polonium and francium have no stable isotopes, so this crystal is radioactive."], "caution": "Some of these results are doubtful; see the notes after them.", "structure": {"cell": {"a": 10.752, "c": 9.966}, "sites": [["Fr", "18f", 0.046, 0.2424, 0.6677], ["Po", "3a", 0, 0, 0], ["O", "18f", 0.0242, 0.1696, 0.1209]], "relaxed_in": "r²SCAN+rVV10", "before_relaxation": {"source": "a guess, made by putting other elements into another crystal's structure, with its cell estimated from like compounds, by learned potentials and a fit to DFT's volumes", "space_group": "R-3", "cell": {"a": 10.924, "c": 9.957}, "sites": [["Fr", "18f", 0.0465, 0.2445, 0.666], ["Po", "3a", 0, 0, 0], ["O", "18f", 0.0289, 0.174, 0.1251]]}}, "values": {"formation_energy_eV_per_atom": -1.333, "energy_above_hull_meV_per_atom": 0, "band_gap_eV": 1.52, "gap_is_direct": true, "least_direct_gap_eV": 1.52, "density_g_per_cm3": 8.2, "volume_Å3_per_atom": 25.58, "magnetic_order": "none", "formation_energy_with_spin_orbit_eV_per_atom": -1.292, "band_gap_with_spin_orbit_eV": 1.52, "least_direct_gap_with_spin_orbit_eV": 1.52, "dimensions_of_bonding": 3, "is_polar": false, "nearest_neighbours_Å": {"Po–O": 2.09, "Fr–O": 2.87}, "neighbours": {"Fr": "5 O (4 at 2.87 to 3.06 and 1 at 3.63 Å)", "Po": "6 O at 2.09 Å [PoO₆ octahedron]", "O": "1 Po at 2.09 Å and 5 Fr (4 at 2.87 to 3.06 and 1 at 3.63 Å)"}, "lowest_mixture_of_other_formulas": [{"formula": "Fr4PoO5", "space_group": "I4", "share_of_atoms": 0.769, "formation_energy_eV_per_atom": -1.346, "structure_is_by_analogy": true}, {"formula": "Fr2O", "space_group": "R-3m", "share_of_atoms": 0.231, "formation_energy_eV_per_atom": -1.147, "structure_is_by_analogy": true}], "energy_above_that_mixture_meV_per_atom": -33}, "notes_on_the_results": {"notes": ["The formation energy is relative to bcc Fr (a calculated form, as the solid has never been made), simple cubic Po and O₂ molecules.", "The relaxed crystal is itself among the listed phases, one built by analogy with a form of Li₆TeO₆.", "No moments survive from a start with parallel spins.", "The band gap is direct, at Γ.", "Spin–orbit coupling narrows the gap in r²SCAN+rVV10 little, if at all. In our tests on such compounds of Pb, Bi or Po, that gap was typically 20 to 30% narrower than HSE06's, which may itself be too wide."]}, "run_times": {"relaxation_and_ground_state": ["The learned potential PET-MAD, first guess at the structure, which DFT may not use (13 atoms): 11 s on 4 vCPUs (AMD EPYC).", "Our DFT code, r²SCAN+rVV10 single point, 2 runs (13 atoms): 16 s (128 k-points) and 26 s (54 k-points, spin-polarised) on 16 vCPUs (Intel Xeon).", "Our DFT code, r²SCAN+rVV10 single point (13 atoms, 3×3×3 k-mesh): 21 s on 4 vCPUs (Intel Xeon).", "Our DFT code, r²SCAN+rVV10 relaxation (13 atoms, 54 k-points, 8 steps): 61 s on 16 vCPUs (Intel Xeon).", "Our DFT code, r²SCAN+rVV10 single point with band energies (13 atoms, 54 k-points, bands at 32 k-points): 14 s on 16 vCPUs (Intel Xeon).", "Our DFT code, r²SCAN+rVV10 single point with band energies (13 atoms, 54 k-points, bands at 3 k-points): 32 s on 4 vCPUs (Intel Xeon).", "Our DFT code, r²SCAN+rVV10+SOC single point with band energies (13 atoms, 3×3×3 k-mesh, bands at 8 k-points): 96 s on 16 vCPUs (Intel Xeon).", "Together these used 61 vCPU-minutes."]}}